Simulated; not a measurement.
{"formula": "TiIrSn", "space_group": "Pnma", "property": "Bader charges", "method": {"name": "r²SCAN, with Bader's analysis of the density", "program": "our DFT code", "known_error": "In our tests on over 100 crystals, our DFT code's and VASP's mean charges of an element differed by 0.01 e in the median, and by about 0.3 e at most, in perchlorates, where our DFT code's match a calculation with all the electrons."}, "notes": ["A Bader charge is not an oxidation state: in a salt it's usually smaller, and in an alloy it also counts how the atoms share the space.", "Our own script averages the atoms' charges, and gives any maximum of the density on a bond between two like atoms of a non-metal or metalloid to those atoms.", "Electrons between the atoms, as in an electride, count as an atom's unless the density has a maximum there.", "The values leave out spin–orbit coupling.", "The remaining notes are on the crystal's structure and ground state.", "The crystal lies 261 meV per atom above another structure of this formula, one built by analogy with a form of TiRhSn, in space group Cm."], "caution": "The crystal's structure or ground state is in some doubt; see the notes after the results.", "values": {"mean_charges_e": {"Ti": 1.38, "Ir": -1.4, "Sn": 0.01}, "mean_basin_volumes_Å3": {"Ti": 11.1, "Ir": 22.2, "Sn": 20.5}}, "structure": {"cell": {"a": 6.614, "b": 4.13, "c": 7.867}, "sites": [["Ti", "4c", 0.0329, 0.25, 0.2417], ["Ir", "4c", 0.1182, 0.25, 0.5843], ["Sn", "4c", 0.2134, 0.25, 0.913]], "relaxed_in": "r²SCAN", "starting_structure": "a guess, made by putting other elements into a known structure and scaling its cell"}, "ground_state": {"method": "r²SCAN", "program": "our DFT code", "energy_above_hull_meV_per_atom": 261, "magnetic_order": "none"}, "notes_on_the_results": {"notes": ["The remaining notes are on the crystal's structure and ground state.", "The crystal's relaxation moved far from the starting structure.", "Started from a learned potential's guess instead, DFT relaxes the crystal into another form, with space group P6_3/mmc and 16.93 Å³ per atom, which is 74 meV per atom lower."]}, "run_times": {"this_property": ["Our DFT code, r²SCAN single point with Bader charges (12 atoms, 420 k-points): 13 s on 16 vCPUs (Intel Xeon)."]}}